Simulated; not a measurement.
{"formula": "La7GdO12", "space_group": "I2_12_12_1", "property": "Bader charges", "method": {"name": "r²SCAN, with Bader's analysis of the density", "program": "our DFT code", "known_error": "In our tests on over 100 crystals, our DFT code's and VASP's mean charges of an element differed by 0.01 e in the median, and by about 0.3 e at most, in perchlorates, where our DFT code's match a calculation with all the electrons."}, "notes": ["A Bader charge is not an oxidation state: in a salt it's usually smaller, and in an alloy it also counts how the atoms share the space.", "Our own script averages the atoms' charges, and gives any maximum of the density on a bond between two like atoms of a non-metal or metalloid to those atoms.", "The remaining notes are on the crystal's structure and ground state.", "The gap in r²SCAN is typically 20 to 30% too narrow, by our tests.", "r²SCAN can choose the wrong magnetic order, or give one to a crystal that really has none."], "caution": "The crystal's structure or ground state is in some doubt; see the notes after the results.", "values": {"mean_charges_e": {"La": 2.1, "Gd": 2.12, "O": -1.4}, "mean_basin_volumes_Å3": {"La": 20.1, "Gd": 16.0, "O": 17.1}}, "structure": {"cell": {"a": 11.294, "b": 11.302, "c": 11.319}, "sites": [["La", "4a", 0.2208, 0, 0.25], ["La", "4a", 0.724, 0, 0.25], ["La", "4b", 0.25, 0.7783, 0], ["La", "4c", 0, 0.25, 0.2186], ["La", "4c", 0, 0.25, 0.7234], ["La", "8d", 0.0011, 0.0038, 0.9975], ["Gd", "4b", 0.25, 0.2811, 0], ["O", "8d", 0.1006, 0.1375, 0.3713], ["O", "8d", 0.108, 0.3556, 0.8741], ["O", "8d", 0.1284, 0.1019, 0.6405], ["O", "8d", 0.129, 0.3973, 0.1356], ["O", "8d", 0.1391, 0.3725, 0.6027], ["O", "8d", 0.1442, 0.1335, 0.0978]], "relaxed_in": "r²SCAN", "starting_structure": "a guess, made by putting other elements into another crystal's structure, and relaxing or resizing it with learned potentials"}, "ground_state": {"method": "r²SCAN", "program": "our DFT code", "energy_above_hull_meV_per_atom": 8, "magnetic_order": "ferromagnetic", "kind_of_order_is_decided_in_this_method": false}, "notes_on_the_results": {"notes": ["The remaining notes are on the crystal's structure and ground state.", "The magnetic order is undecided, since the lowest states are too close to rank with confidence."]}, "run_times": {"this_property": ["Our DFT code, r²SCAN single point with Bader charges (40 atoms, 72 k-points, spin-polarised): 2.4 min on 16 vCPUs (AMD EPYC)."]}}